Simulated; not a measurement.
{"reaction": "Rh(C2H4)2(acac) + HCOOH → Rh(C2H4)2(HCOO) + Hacac", "what": "Protolysis in the gas: the HCOO of HCOOH takes the place of acac on Rh, and that leaves with its H.", "abbreviations": {"Hacac": "acetylacetone (enol), C5H8O2", "acac": "acetylacetonate, C5H7O2", "HCOO": "formate"}, "about": "One reaction of two uncharged molecules in the gas. The first is a precursor for atomic layer or chemical vapour deposition, a fragment of one or the product of its earlier exchanges, and the other a co-reactant, etchant, by-product or radical that it may meet. Such reactions run where doses overlap, and are only analogues of those on a surface. The reaction was listed by rule, so the same pair may react faster in another way, and its molecules may never have been made. Each is taken as a monomer, though some, such as BH3 and many of Al's, dimerise. Formulas show which atoms are joined, and no multiple bonds.", "method": {"program": "PySCF 2.15.1, in Gaussian basis sets with density fitting. Elements beyond Kr have scalar-relativistic core potentials, and lighter ones no relativity.", "search": "The learned potential OrbMol-v2 searched each molecule's shapes, conformers and spins. It sought the path from random guesses with the bonds half made, and by drawing the free molecules together, and followed each saddle down on both sides. Isomers of one complex are taken to interconvert freely.", "structures": "The lowest few forms of each molecule and the lowest path's saddles were relaxed in ωB97X-D3(BJ), in def2-TZVP with def2-SVP on C and H. So were that path's intermediates, and the reactants' complex and the deepest one where the potential binds them by over 34 kJ/mol, in one whole spin. That functional also gave the harmonic vibrations (by finite differences), the dipoles, the Mayer bond orders and the Hirshfeld charges, whose free atoms are spherical, spin-restricted Hartree–Fock ones.", "energies": "Single points on those structures in def2-TZVPD, with no counterpoise correction. ωB97M-V is the main method, and each molecule has the spin that is lowest in it. Open shells are unrestricted, and so is a singlet saddle, pair's complex or molecule with a partly filled d shell, where ωB97X-D3(BJ) finds that lower. Those states were tested for stability only in that functional, from which the others start. The d⁰ molecules of Cr, Ru and Os were tested too, unless a doubt says otherwise, but are taken as open shells only where all four functionals prefer that by 8 kJ/mol or more, since exact exchange favours it. Other singlet molecules are restricted and untested. r²SCAN has no exact exchange, and usually puts barriers too low. Spin–orbit coupling is left out, but for the levels of free O, OH and halogen atoms, which are from separate first-order PBE0 runs in our DFT code.", "thermal_terms": "Ideal gases at 1 bar, of rigid rotors with unscaled harmonic vibrations, each in one conformer. The entropy of modes under about 100 cm⁻¹ is damped by Grimme's formula. All the methods share these terms.", "rates": "Transition-state theory from the free reactants over each saddle, with Eckart's tunnelling. That is in series with their meeting, as hard spheres 5 Å across, and with the products' parting, by detailed balance with such a meeting (or for a single product, with its falling apart at kT/h). They're forward rates, in the limit of high pressure, with any complex in a steady state. An error of 10 kJ/mol changes one eightfold at 300 °C. The shared entropies' error can be tenfold too, and isn't in the spread."}, "known_errors": ["Against measurements on small molecules, ωB97M-V missed three of our five marks. Its reaction enthalpies are off by 7 kJ/mol on average (8%) in 27 cases with no transition metal, which passed, and by 20 (24%) in 14 with one, which missed. Its 16 rates of abstraction are off threefold on average, which passed. Its 12 other rates are off twentyfold, and their changes between like cases by 106%, which missed. The worst are its only two of transition metals: Ti(NMe2)4 with NH3 is ten million times too slow, for no known reason, and Fe(CO)4 with H2, which changes spin, 20,000 times too fast. Its 20 activation energies are off by 7 kJ/mol (42%), which missed. In that order CCSD(T), which lacks that Ti case, is off by 6%, 16%, elevenfold, eightfold and 21%. Four more cases have no calculated rate. Nearly all the rates are of silanes and germanes, and none is of Mo, W, Ru, Rh or Ir, nor of an exchange between centres, a silylation, an addition to an oxo or a transfer of O.", "In 47 random cases with a rate, most of them small, a separate search from other random starts gave one over ten times higher in 1 (2%), by 300,000 times, and over ten times lower in 2.", "DFT refines only the potential's lowest saddle for a stage, unless that fails. "], "molecules": {"Rh(C2H4)2(acac)": {"spin": "singlet", "reacting_bonds": ["Rh–O 2.05 Å, order 0.36; summed over that group's 2 donor atoms, 0.72"], "charges_e": ["Rh +0.36"], "dipole_D": 1.29, "symmetry_number": 2}, "HCOOH": {"spin": "singlet", "reacting_bonds": ["H–O 0.97 Å, order 0.95"], "dipole_D": 1.52, "symmetry_number": 1}, "Rh(C2H4)2(HCOO)": {"spin": "singlet", "reacting_bonds": ["Rh–O 2.14 Å, order 0.40; summed over that group's 2 donor atoms, 0.79"], "charges_e": ["Rh +0.39"], "dipole_D": 1.79, "symmetry_number": 2}, "Hacac": {"spin": "singlet", "reacting_bonds": ["H–O 1.01 Å, order 0.86"], "dipole_D": 3.23, "symmetry_number": 1}}, "reaction_enthalpy_at_298_K_kJ_mol": {"ωB97M-V": 44.6, "PW6B95-D3(BJ)": 44.1, "PBE0-D3(BJ)": 43.1, "r²SCAN-D4": 44.1, "range": "1.5 kJ/mol, 3% of their mean size", "signs": "agree"}, "of_which_zero_point_kJ_mol": -2.2, "reaction_entropy_at_298_K_J_mol_K": 28.1, "ωB97M-V_reaction_free_energy_at_1_bar_kJ_mol": {"100 °C": 34.0, "200 °C": 31.1, "300 °C": 28.3, "400 °C": 25.4}, "paths": [{"whole_spin": "singlet", "tries": 184, "path": "The lowest found. A lower one may exist.", "stages": [{"saddle_between": "the reactants' complex and the products' complex, by descents on the potential, whose saddle is like this one", "imaginary_mode_cm-1": "696i", "enthalpy_over_the_free_reactants_at_298_K_kJ_mol": {"ωB97M-V": -7.5, "PW6B95-D3(BJ)": -3.1, "PBE0-D3(BJ)": -9.5, "r²SCAN-D4": -16.9, "range": "13.8 kJ/mol, 149% of their mean size", "signs": "agree"}, "of_which_zero_point_kJ_mol": -7.6, "entropy_at_298_K_J_mol_K": -167.1, "parting": ["Rh–O 2.10 Å, order 0.27; summed over that group's 2 donor atoms, 0.32", "H–O 1.20 Å, order 0.54"], "forming": ["Rh–O 2.11 Å, order 0.31", "H–O 1.21 Å, order 0.49"], "charge_on_the_first_reactants_atoms_e": 0.09, "structure_Å": "Rh 0.00 0.00 0.00; C -0.48 -1.36 -1.52; H -0.10 -0.93 -2.45; H -1.54 -1.64 -1.54; C 0.39 -1.96 -0.60; H 0.03 -2.71 0.11; H 1.47 -1.99 -0.80; C -1.99 -0.07 0.64; H -2.64 -0.64 -0.03; H -2.29 0.97 0.80; C -1.18 -0.73 1.57; H -1.18 -1.82 1.64; H -0.86 -0.21 2.48; C -0.22 3.69 2.39; H -1.30 3.69 2.20; H -0.02 4.02 3.42; H 0.23 4.41 1.69; C 0.35 2.32 2.08; O 0.11 1.89 0.93; C 1.04 1.64 3.11; H 0.95 2.05 4.12; C 1.77 0.45 2.98; C 2.15 -0.35 4.20; H 3.24 -0.49 4.22; H 1.69 -1.35 4.11; H 1.81 0.12 5.13; O 2.17 -0.05 1.86; O 1.51 0.66 -1.33; C 2.52 1.31 -1.00; H 3.06 1.84 -1.80; O 3.01 1.43 0.17; H 2.49 0.74 1.00"}], "lowest_complexes_found": [{"what": "the reactants' complex", "enthalpy_over_the_free_reactants_at_298_K_kJ_mol": {"ωB97M-V": -36.1, "PW6B95-D3(BJ)": -34.2, "PBE0-D3(BJ)": -36.6, "r²SCAN-D4": -36.6, "range": "2.4 kJ/mol, 7% of their mean size", "signs": "agree"}, "entropy_at_298_K_J_mol_K": -153.1, "parting": ["Rh–O 2.05 Å, order 0.35; summed over that group's 2 donor atoms, 0.60", "H–O 1.00 Å, order 0.90"], "forming": ["Rh–O 4.12 Å, order 0.00", "H–O 1.70 Å, order 0.07"], "charge_on_the_first_reactants_atoms_e": 0.09}]}], "rates": {"°C": [100, 200, 300, 400], "log10_rate_constant_cm3_per_molecule_and_s": {"ωB97M-V": [-14.6, -14.3, -14.3, -14.3], "PW6B95-D3(BJ)": [-14.9, -14.8, -14.7, -14.6], "PBE0-D3(BJ)": [-14.3, -14.1, -14.1, -14.1], "r²SCAN-D4": [-14.3, -13.4, -13.5, -13.6], "range": [0.6, 1.4, 1.2, 1.0]}, "ωB97M-V_log10_chance_per_collision": [-5.1, -4.9, -4.9, -5.0], "ωB97M-V_limited_at_300_°C_by": "a saddle", "ωB97M-V_tunnelling_factor_at_the_highest_saddle": [1.0, 1.0, 1.0, 1.0]}, "run_times": ["search over shapes, conformers and spins, with the learned potential OrbMol-v2 (27 atoms): 146 s on 16 vCPUs (AMD EPYC).", "ωB97X-D3(BJ) relaxations and vibrations, and single points in four functionals, in PySCF (27 atoms): 2,553 s on 16 vCPUs (Intel Xeon).", "search over shapes, conformers and spins, with the learned potential OrbMol-v2, 3 runs (5 to 17 atoms): 21 to 79 s each on 4 vCPUs (AMD EPYC, Intel Xeon).", "ωB97X-D3(BJ) relaxations and vibrations, and single points in four functionals, in PySCF (5 atoms): 63 s on 4 vCPUs (AMD EPYC).", "ωB97X-D3(BJ) relaxations and vibrations, and single points in four functionals, in PySCF, 2 runs (15 to 17 atoms): 399 to 1,321 s each on 8 vCPUs (AMD EPYC).", "search for a reaction's path, with the learned potential OrbMol-v2, 2 runs (32 atoms): 1,785 to 2,735 s each on 16 vCPUs (AMD EPYC).", "ωB97X-D3(BJ) saddle search and vibrations, and single points in four functionals, in PySCF (32 atoms): 6,460 s on 16 vCPUs (AMD EPYC).", "ωB97X-D3(BJ) relaxation of a complex, its vibrations, and single points in four functionals, in PySCF (32 atoms): 6,601 s on 16 vCPUs (AMD EPYC)."]}